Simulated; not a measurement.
{"series": "Selective deposition: Hf(NMe₂)₄ [tetrakis(dimethylamido)hafnium] on a layer of each inhibitor on bare TiN(100)", "what_changes": "the inhibitor", "about": "These values are gathered from the members' own records, and the series may have further members that aren't given here. A pair of members is compared in the methods that have both. The methods disagree on it if two put it in opposite orders, each by more than any stated margin, and it's otherwise too close to tell if one is within that margin. Signs are counted likewise. A percentage is null where the mean size is within the margin. Agreement between methods doesn't show that they're right.", "quantities": [{"quantity": "the whole precursor's adsorption energy on the full layer, in eV", "methods_and_checks": ["Plane-wave PAW DFT on slabs in the DFT code. Learned potentials proposed the structures, r²SCAN+rVV10 converged them, and any other method is a single point on those. Energies have no zero-point terms. Each member has the fastest of its searched reactions, by transition-state theory at 250 °C and 10 Pa, so the sort can change along the series. A product can fall back until its by-product leaves, or until a further step uses it up, which is assumed to take a second. An H atom that splits off an arriving molecule on a metal is assumed not to return. The layer is one packing in a small periodic cell, on an ideal slab, and a missing molecule repeats in every cell. A real layer has a range of gaps, and boundaries and dirt, and can spread aside to make room. A co-reactant can also change it, as by hydrolysing a silane's remaining ligands. So these numbers don't say whether a real film grows. No barrier in a layer has been checked against a measurement. Forty cases on layers were searched again, from another seed and with twice the effort. In r²SCAN+rVV10, 76 bound states moved by 0.06 eV on average (5% of the binding), and three were lower by 0.2 to 0.9 eV. 126 reactions' tops moved by 0.15 eV (13% of their mean distance from the gas's level): 12 were lower by 0.2 to 1.3 eV, and 14 higher by 0.2 to 1.0. So the fastest rate at 250 °C moved over a hundredfold on 17 of 75 faces. Both searches share their potentials and their rules for sites, and can miss the same path. These are calculated steps on ideal slabs, and no forecast of whether or where a film grows, even where the methods agree. A rule that we built on such steps called 22 of 50 published cases of selective deposition rightly (44%), where always saying “no selectivity” gets 25."], "members": [{"member": "AcOH [acetic acid]", "r²SCAN+rVV10": -0.57, "rev-vdW-DF2": -0.42, "optB88-vdW": -0.72}, {"member": "BuPO₃H₂ [butylphosphonic acid]", "r²SCAN+rVV10": -0.56, "rev-vdW-DF2": -0.48, "optB88-vdW": -0.74}, {"member": "BuSH [butanethiol]", "r²SCAN+rVV10": -0.55, "rev-vdW-DF2": -0.48, "optB88-vdW": -0.74}, {"member": "EtOH [ethanol]", "r²SCAN+rVV10": -0.57, "rev-vdW-DF2": -0.49, "optB88-vdW": -0.76}, {"member": "Hacac [acetylacetone (enol)]", "r²SCAN+rVV10": -0.71, "rev-vdW-DF2": -0.6, "optB88-vdW": -0.9}, {"member": "Si(nPr)(OMe)₃ [trimethoxy(propyl)silane]", "r²SCAN+rVV10": -0.71, "rev-vdW-DF2": -0.55, "optB88-vdW": -0.87}, {"member": "SiMe₂(NMe₂)₂ [bis(dimethylamino)dimethylsilane]", "r²SCAN+rVV10": -0.86, "rev-vdW-DF2": -0.68, "optB88-vdW": -1.0}, {"member": "aniline", "r²SCAN+rVV10": -0.69, "rev-vdW-DF2": -0.58, "optB88-vdW": -0.86}, {"member": "butanal", "r²SCAN+rVV10": -0.67, "rev-vdW-DF2": -0.6, "optB88-vdW": -0.96}, {"member": "hexyne [3-hexyne]", "r²SCAN+rVV10": -0.73, "rev-vdW-DF2": -0.6, "optB88-vdW": -0.92}]}, {"quantity": "the energy of the fastest reaction's top on the full layer, from the reactants, in eV"}, {"quantity": "the whole precursor's adsorption energy on the layer with one molecule missing, in eV", "methods_and_checks": ["Plane-wave PAW DFT on slabs in the DFT code. Learned potentials proposed the structures, r²SCAN+rVV10 converged them, and any other method is a single point on those. Energies have no zero-point terms. Each member has the fastest of its searched reactions, by transition-state theory at 250 °C and 10 Pa, so the sort can change along the series. A product can fall back until its by-product leaves, or until a further step uses it up, which is assumed to take a second. An H atom that splits off an arriving molecule on a metal is assumed not to return. The layer is one packing in a small periodic cell, on an ideal slab, and a missing molecule repeats in every cell. A real layer has a range of gaps, and boundaries and dirt, and can spread aside to make room. A co-reactant can also change it, as by hydrolysing a silane's remaining ligands. So these numbers don't say whether a real film grows. No barrier in a layer has been checked against a measurement. Forty cases on layers were searched again, from another seed and with twice the effort. In r²SCAN+rVV10, 76 bound states moved by 0.06 eV on average (5% of the binding), and three were lower by 0.2 to 0.9 eV. 126 reactions' tops moved by 0.15 eV (13% of their mean distance from the gas's level): 12 were lower by 0.2 to 1.3 eV, and 14 higher by 0.2 to 1.0. So the fastest rate at 250 °C moved over a hundredfold on 17 of 75 faces. Both searches share their potentials and their rules for sites, and can miss the same path. These are calculated steps on ideal slabs, and no forecast of whether or where a film grows, even where the methods agree. A rule that we built on such steps called 22 of 50 published cases of selective deposition rightly (44%), where always saying “no selectivity” gets 25."], "members": [{"member": "AcOH [acetic acid]", "r²SCAN+rVV10": -1.22, "rev-vdW-DF2": -0.97, "optB88-vdW": -1.41}, {"member": "BuPO₃H₂ [butylphosphonic acid]", "r²SCAN+rVV10": -0.59, "rev-vdW-DF2": -0.51, "optB88-vdW": -0.81}, {"member": "BuSH [butanethiol]", "r²SCAN+rVV10": -0.63, "rev-vdW-DF2": -0.54, "optB88-vdW": -0.84}, {"member": "EtOH [ethanol]", "r²SCAN+rVV10": -0.73, "rev-vdW-DF2": -0.58, "optB88-vdW": -0.9}, {"member": "Hacac [acetylacetone (enol)]", "r²SCAN+rVV10": -0.8, "rev-vdW-DF2": -0.52, "optB88-vdW": -0.91}, {"member": "Si(nPr)(OMe)₃ [trimethoxy(propyl)silane]", "r²SCAN+rVV10": -1.1, "rev-vdW-DF2": -0.9, "optB88-vdW": -1.28}, {"member": "SiMe₂(NMe₂)₂ [bis(dimethylamino)dimethylsilane]", "r²SCAN+rVV10": -3.07, "rev-vdW-DF2": -2.55, "optB88-vdW": -2.9}, {"member": "aniline", "r²SCAN+rVV10": -0.7, "rev-vdW-DF2": -0.59, "optB88-vdW": -0.9}, {"member": "butanal", "r²SCAN+rVV10": -0.84, "rev-vdW-DF2": -0.66, "optB88-vdW": -1.04}, {"member": "hexyne [3-hexyne]", "r²SCAN+rVV10": -1.05, "rev-vdW-DF2": -0.87, "optB88-vdW": -1.24}]}, {"quantity": "the energy of the fastest reaction's top on the layer with one molecule missing, from the reactants, in eV"}]}